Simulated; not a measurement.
{"film": "amorphous In–Ga oxide (In:Ga = 3:1)", "defect": "one added F", "series": "Added F atoms in amorphous In–Ga oxide (In:Ga = 3:1), from site to site", "method": "Plane-wave PAW DFT in our DFT code, at the one k-point (¼, ¼, ¼) and at the film's own fixed lattice. r²SCAN found the structures, with the middle of a smooth cutoff at 330 eV in the searches and then at 540 eV. HSE06, DD-PBE0 and HISS are single points at those structures, at 510 eV. DD-PBE0 has 1/ε∞ = 0.255 of exact exchange, by the film's calculated ε∞, and HISS is a double range-separated hybrid. An even number of electrons was relaxed without spin, and then tested for a lower magnetic state in r²SCAN, but not in the hybrids. \"HSE06, relaxed\" is no single point, but has each structure converged again in HSE06. At each charge DFT relaxed starting structures about the site. Where a first round of those gave a form of the wanted sort, with an even number of electrons, a learned potential proposed more. The lowest form of that sort was taken, which needn't be the lowest in the cell. Where hops were searched, it then settled, step by step, into any lower minimum that it reaches with its charge kept, either over less than 0.2 eV or, if that minimum is no hop away, by a way no higher than its lowest hop. The film wasn't annealed about it. Only the ion F⁻ was searched, between the film's atoms or in the place of an O that it pushes out. The first starts lay within about 3.5 Å of the chosen O, and were followed wherever they relaxed to. A hop moves the defect by over 1.5 Å, or changes which anions are bonded to each other. It keeps its charge all the way, and in r²SCAN has a barrier back of at least 0.15 eV. Ways on which the charge leaves for a band weren't aimed at, and don't count. A move of under 2.5 Å counts only if the ion both loses a metal and gains one. Changing places with an O was hardly searched. A hop may only cross the void that it's in, and leaving that can take several times as much, so the lowest doesn't show how mobile it is. A hop's barrier is r²SCAN's highest saddle over the start, with no zero-point energy or correction for images. Where it has several, those within 0.1 eV of that one were tested too, and some lower ones, as where its prefactor is large. Its rate adds the waiting time over any of them that lengthens the wait by a quarter or more in some method. An untested one may still be the slowest. A rate is along that one way, and counts no time in any minimum but the start. A hop's end may fall further. A single hop may be undone, so these aren't the activation energies of diffusion. Climbing-image nudged elastic bands (NEBs) ran towards the likeliest neighbouring minima. A saddle was sought at each hump, and any that converged was relaxed down both sides, until saddles, or NEBs with no hump, joined the two ends, or a few rounds had run. The lowest hops found are given, with each sort of end in turn. Rates are from harmonic transition-state theory with quantum modes and no thermal expansion, times Skodje and Truhlar's tunnelling factor for a parabolic barrier. A prefactor is one saddle's rate divided by exp(−barrier/kT), so it includes the zero-point energy, which the barrier leaves out. Every method's rate has r²SCAN's prefactor, in which any other mode within 15 cm⁻¹ of zero counts as 15. The modes are the whole cell's, at the lower cutoff. Structures and charges are r²SCAN's. A way that was still unjoined after a few rounds of NEBs was dropped, unless those put it under every joined hop, in which case more were run. In, Ga and Zn count as bonded to O, F or N within 2.65, 2.35 and 2.5 Å, and to Cl within 0.35 more. Two anions are bonded within 2.1 Å, or 2.3 with Cl. A metal's count of O leaves out an added O₂. Its bond to O is broken or made if it passes that length by 0.15 Å on both sides.", "film's_making": "The film is modelled by 8 cubic, periodic and stoichiometric cells of 180 atoms, with no surface and no hydrogen of their own. A learned potential cooled each from a melt, at 10 K/ps from 1,900 to 700 K, at no pressure. r²SCAN relaxed the cells to zero pressure, though a cube keeps a shear stress of about 1 GPa, and aged them: it put a vacancy (neutral, and +2) or a proton at each O, or a hydride beside each metal atom, relaxed, undid that and relaxed again, and kept any form that was over 0.04 eV lower with no O–O or metal–metal bond. A wider search can still find lower ones. A sputtered or ALD film isn't made so, and its structure may differ.", "known_errors": "At 14 sites of seven such defects in two compositions, r²SCAN's search was repeated with about twice the starts and paths. Two, of F and Cl in an O's place, found lower starts and hadn't ended. Of the others' 14 lowest barriers, eight stayed within 0.05 eV, and six fell, by 3 to 23%, so a lower hop is often missed. Converged again in cells four times as large, in r²SCAN at the lower cutoff, 13 barriers moved by 0.06 eV (root mean square; 4% of their mean), and one of them by about 20%. Another, which moves 26 atoms, didn't converge there. At the same structures, 94 r²SCAN barriers, none of them O₂'s, differed in VASP by 0.05 eV (root mean square; 4% of their mean), and the oxide ion's by 9%. Against the RPA at the same structures, 131 barriers of F, Cl, N₂ and the oxide ion differed by 8% in r²SCAN, 4% in HSE06, 5% in DD-PBE0 and 14% in HISS (root mean squares, over their mean of 1.3 eV). These defects' prefactors weren't tested, and nor was the harmonic approximation.", "lab_check": "We know of no measured barrier or rate that is surely this defect's, so these values are unchecked.", "cell": {"atoms": "In54 Ga18 O108", "side_Å": 13.26, "film's_density_g/cm³": 6.51}, "site": "cell 7, site 162, an O that was chosen at random, apart from its cell's others", "charges": [{"charge": "−1", "start": {"it_is": "a fluoride ion", "its_anions": [{"atom": "F", "its_metals_(and_how_many_O_each_has)": "In at 2.09 Å (4 O), In at 2.34 Å (4 O), In at 2.37 Å (6 O)", "Bader_charge_e": -0.79}]}, "search": "21 relaxations at neighbouring places, 21 NEBs and 22 saddles, some of which may be the same", "hops": [{"hop": "F moves to another place", "its_move_Å": 3.16, "its_metals": {"kept": "none", "lost": "In3", "gained": "In2"}, "saddles_on_the_way": 2, "film's_change": {"furthest_move": "F by 3.16 Å", "move_over_0.5_Å": "1 F, 1 In and 4 O", "bonds_broken": "5 In–O", "bonds_made": "4 In–O and 2 Ga–O"}, "saddle": {"its_unstable_mode_moves_most": "F", "its_anions": [{"atom": "F", "its_metals_(and_how_many_O_each_has)": "In at 2.10 Å (4 O), In at 2.38 Å (6 O)", "Bader_charge_e": -0.8}], "atoms_within_3.5_Å_of_the_moving_F_xyz": "F 0.00 0.00 0.00; In 1.65 -0.69 1.10; In 0.69 2.22 -0.52; O 1.44 1.42 1.41; O -0.56 1.44 -1.94; O 0.52 -2.40 0.65; O -1.28 2.38 0.64; In -0.52 1.44 2.39; O -2.09 -2.05 -0.72; In -2.45 1.67 -0.99; O -1.12 -0.49 3.01; Ga -1.33 -2.90 0.76; In 0.14 0.12 -3.35; O 1.92 -0.77 -2.64", "imaginary_wavenumber_cm⁻¹": 114}, "end": {"it_is": "a fluoride ion", "its_anions": [{"atom": "F", "its_metals_(and_how_many_O_each_has)": "In at 2.18 Å (5 O), In at 2.25 Å (4 O)", "Bader_charge_e": -0.8}]}, "end_over_the_start_eV": {"r²SCAN": 1.0, "HSE06": 0.97, "DD-PBE0": 0.97, "HISS": 0.98, "HSE06, relaxed": 0.97}, "barrier_eV": {"r²SCAN": 1.55, "HSE06": 1.52, "DD-PBE0": 1.53, "HISS": 1.55, "HSE06, relaxed": 1.52}, "barrier's_range_across_methods": {"eV": 0.03, "percent_of_their_mean": 2}, "zero-point_change_eV": 0.01, "rates": {"100 °C": {"prefactor_THz": 1.8, "log10_of_the_rate_per_second": {"r²SCAN": -8.7, "HSE06": -8.3, "DD-PBE0": -8.4, "HISS": -8.7, "HSE06, relaxed": -8.3}, "range_in_decades": 0.4}, "250 °C": {"prefactor_THz": 1.9, "log10_of_the_rate_per_second": {"r²SCAN": -2.7, "HSE06": -2.4, "DD-PBE0": -2.4, "HISS": -2.6, "HSE06, relaxed": -2.4}, "range_in_decades": 0.3}, "400 °C": {"prefactor_THz": 2.0, "log10_of_the_rate_per_second": {"r²SCAN": 0.7, "HSE06": 0.9, "DD-PBE0": 0.9, "HISS": 0.7, "HSE06, relaxed": 0.9}, "range_in_decades": 0.2}}}, {"hop": "F changes places with an O", "its_move_Å": 2.99, "its_metals": {"kept": "In", "lost": "In2", "gained": "In2"}, "saddles_on_the_way": 1, "film's_change": {"furthest_move": "F by 2.99 Å", "move_over_0.5_Å": "1 F and 1 O", "bonds_broken": "3 In–O", "bonds_made": "2 In–O"}, "saddle": {"its_unstable_mode_moves_most": "O", "its_anions": [{"atom": "F", "its_metals_(and_how_many_O_each_has)": "In at 2.25 Å (4 O), In at 2.26 Å (5 O), In at 2.59 Å (4 O)", "Bader_charge_e": -0.82}], "moving_O's_metals": "In at 1.97 Å (6 O), In at 2.00 Å (6 O)", "atoms_within_3.5_Å_of_the_moving_O_xyz": "O 0.00 0.00 0.00; In 0.86 -1.08 1.41; In -1.02 1.68 -0.38; O -0.83 -2.49 0.26; O -0.24 1.29 -2.49; O -2.63 0.26 -1.07; In -2.52 -1.32 0.26; F 0.92 2.13 1.68; O 0.44 -1.45 -2.50; O 1.96 -2.21 -0.12; In -1.45 -0.47 -2.84; O -1.75 2.29 1.47; Ga 0.48 -2.99 -1.16; In 1.72 0.30 -2.85", "imaginary_wavenumber_cm⁻¹": 123}, "end": {"it_is": "a fluoride ion", "its_anions": [{"atom": "F", "its_metals_(and_how_many_O_each_has)": "In at 2.29 Å (4 O), In at 2.33 Å (5 O), In at 2.33 Å (5 O)", "Bader_charge_e": -0.81}]}, "end_over_the_start_eV": {"r²SCAN": 0.34, "HSE06": 0.3, "DD-PBE0": 0.3, "HISS": 0.26, "HSE06, relaxed": 0.31}, "barrier_eV": {"r²SCAN": 1.67, "HSE06": 1.77, "DD-PBE0": 1.78, "HISS": 1.96, "HSE06, relaxed": 1.74}, "barrier's_range_across_methods": {"eV": 0.29, "percent_of_their_mean": 16}, "zero-point_change_eV": -0.02, "rates": {"100 °C": {"prefactor_THz": 67.0, "log10_of_the_rate_per_second": {"r²SCAN": -8.8, "HSE06": -10.1, "DD-PBE0": -10.2, "HISS": -12.7, "HSE06, relaxed": -9.7}, "range_in_decades": 3.9}, "250 °C": {"prefactor_THz": 64.0, "log10_of_the_rate_per_second": {"r²SCAN": -2.3, "HSE06": -3.3, "DD-PBE0": -3.3, "HISS": -5.1, "HSE06, relaxed": -3.0}, "range_in_decades": 2.8}, "400 °C": {"prefactor_THz": 63.0, "log10_of_the_rate_per_second": {"r²SCAN": 1.3, "HSE06": 0.5, "DD-PBE0": 0.5, "HISS": -0.9, "HSE06, relaxed": 0.8}, "range_in_decades": 2.2}}}], "barriers_of_the_other_hops_that_were_found,_in_r²SCAN_at_the_lower_cutoff_eV": [2.08, 2.46, 2.47, 2.51]}], "note_on_the_runs": "A run of rough relaxations has up to four, with the time of all and the steps of the longest.", "run_times": ["rough r²SCAN relaxations of a search, in our DFT code, 6 runs (181 atoms): 230 to 1,967 s each on 4 vCPUs (AMD EPYC, Intel Xeon).", "rough r²SCAN bands, with their saddles and descents, in our DFT code, 21 runs (181 atoms): 592 to 6,356 s each on 4 vCPUs (AMD EPYC, Intel Xeon).", "r²SCAN saddle search and single point, in our DFT code, 2 runs (181 atoms): 389 to 794 s each on 8 vCPUs (Intel Xeon).", "single points in HSE06, DD-PBE0, HISS, with the search for lower states, in our DFT code, 4 runs (181 atoms): 41 to 54 s each on one H100.", "HSE06 saddle search and single point, in our DFT code, 2 runs (181 atoms): 31 to 42 s each on one H100.", "r²SCAN relaxation and single point, in our DFT code, 2 runs (181 atoms): 183 to 312 s each on 8 vCPUs (AMD EPYC, Intel Xeon).", "HSE06 relaxation and single point, in our DFT code, 2 runs (181 atoms): 23 to 25 s each on one H100.", "the whole cell's rough r²SCAN force constants, by finite differences, in our DFT code, 3 runs (181 atoms): 240 to 247 s each on one H100."]}